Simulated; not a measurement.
{"series": "Reactions of TaH(CH3O)4 in the gas: exchange at Ta–CH3O", "what_changes": "the other molecule", "about": "These values are gathered from the members' own records, and the series may have further members that aren't given here. A pair of members is compared in the methods that have both. The methods disagree on it if two put it in opposite orders, each by more than any stated margin, and it's otherwise too close to tell if one is within that margin. Signs are counted likewise. A percentage is null where the mean size is within the margin. Agreement between methods doesn't show that they're right.", "quantities": [{"quantity": "the reaction's enthalpy at 298 K, in kJ/mol", "methods_and_checks": ["Single points in def2-TZVPD in PySCF, on ωB97X-D3(BJ) structures (or in a few cases ωB97X-V's) that the learned potential OrbMol-v2 proposed, with harmonic thermal terms. Each is one reaction of free molecules in the gas, which was listed by rule, and the pair may react faster in another way. Against measurements on small molecules, ωB97M-V missed three of our five marks. Its reaction enthalpies are off by 7 kJ/mol on average (8%) in 27 cases with no transition metal, which passed, and by 20 (24%) in 14 with one, which missed. Its 16 rates of abstraction are off threefold on average, which passed. Its 12 other rates are off twentyfold, and their changes between like cases by 106%, which missed. The worst are its only two of transition metals: Ti(NMe2)4 with NH3 is ten million times too slow, for no known reason, and Fe(CO)4 with H2, which changes spin, 20,000 times too fast. Its 20 activation energies are off by 7 kJ/mol (42%), which missed. In that order CCSD(T), which lacks that Ti case, is off by 6%, 16%, elevenfold, eightfold and 21%. Four more cases have no calculated rate. Nearly all the rates are of silanes and germanes, and none is of Mo, W, Ru, Rh or Ir, nor of an exchange between centres, a silylation, an addition to an oxo or a transfer of O."], "members": [{"member": "TaH(CH3O)4 + AlH3 → TaH2(CH3O)3 + AlH2(CH3O)", "note": "Its own record has doubts.", "ωB97M-V": 10.9, "PW6B95-D3(BJ)": 11.3, "PBE0-D3(BJ)": 12.3, "r²SCAN-D4": 12.9}, {"member": "TaH(CH3O)4 + BH3 → TaH2(CH3O)3 + BH2OCH3", "note": "Its own record has doubts.", "ωB97M-V": -7.6, "PW6B95-D3(BJ)": -10.8, "PBE0-D3(BJ)": -10.6, "r²SCAN-D4": -4.5}, {"member": "TaH(CH3O)4 + H2 → TaH2(CH3O)3 + CH3OH", "ωB97M-V": 140.0, "PW6B95-D3(BJ)": 141.5, "PBE0-D3(BJ)": 135.2, "r²SCAN-D4": 149.9}, {"member": "TaH(CH3O)4 + SiH4 → TaH2(CH3O)3 + SiH3OCH3", "ωB97M-V": 64.3, "PW6B95-D3(BJ)": 66.6, "PBE0-D3(BJ)": 66.9, "r²SCAN-D4": 70.8}], "agreement": {"margin": 4.0, "all methods": {"on_each_member's_sign": {"agree": 4, "disagree": 0}, "on_each_pair's_order": {"agree": 6, "disagree": 0}}, "PW6B95-D3(BJ) against ωB97M-V": {"on_each_member's_sign": {"agree": 4, "disagree": 0}, "on_each_pair's_order": {"agree": 6, "disagree": 0}, "mean_difference": 0.25, "mean_absolute_difference_as_percent_of_the_mean_size": 3.3, "mean_absolute_difference_in_changes_between_members_as_percent_of_their_mean_size": 3.5}, "PBE0-D3(BJ) against ωB97M-V": {"on_each_member's_sign": {"agree": 4, "disagree": 0}, "on_each_pair's_order": {"agree": 6, "disagree": 0}, "mean_difference": -0.95, "mean_absolute_difference_as_percent_of_the_mean_size": 5.3, "mean_absolute_difference_in_changes_between_members_as_percent_of_their_mean_size": 5.4}, "r²SCAN-D4 against ωB97M-V": {"on_each_member's_sign": {"agree": 4, "disagree": 0}, "on_each_pair's_order": {"agree": 6, "disagree": 0}, "mean_difference": 5.38, "mean_absolute_difference_as_percent_of_the_mean_size": 9.6, "mean_absolute_difference_in_changes_between_members_as_percent_of_their_mean_size": 5.5}}}, {"quantity": "the enthalpy of the fastest path's highest saddle over the free reactants at 298 K, in kJ/mol", "methods_and_checks": ["Single points in def2-TZVPD in PySCF, on ωB97X-D3(BJ) structures (or in a few cases ωB97X-V's) that the learned potential OrbMol-v2 proposed, with harmonic thermal terms. Each is one reaction of free molecules in the gas, which was listed by rule, and the pair may react faster in another way. Against measurements on small molecules, ωB97M-V missed three of our five marks. Its reaction enthalpies are off by 7 kJ/mol on average (8%) in 27 cases with no transition metal, which passed, and by 20 (24%) in 14 with one, which missed. Its 16 rates of abstraction are off threefold on average, which passed. Its 12 other rates are off twentyfold, and their changes between like cases by 106%, which missed. The worst are its only two of transition metals: Ti(NMe2)4 with NH3 is ten million times too slow, for no known reason, and Fe(CO)4 with H2, which changes spin, 20,000 times too fast. Its 20 activation energies are off by 7 kJ/mol (42%), which missed. In that order CCSD(T), which lacks that Ti case, is off by 6%, 16%, elevenfold, eightfold and 21%. Four more cases have no calculated rate. Nearly all the rates are of silanes and germanes, and none is of Mo, W, Ru, Rh or Ir, nor of an exchange between centres, a silylation, an addition to an oxo or a transfer of O."], "members": [{"member": "TaH(CH3O)4 + H2 → TaH2(CH3O)3 + CH3OH", "ωB97M-V": 120.7, "PW6B95-D3(BJ)": 122.3, "PBE0-D3(BJ)": 111.7, "r²SCAN-D4": 113.1}, {"member": "TaH(CH3O)4 + SiH4 → TaH2(CH3O)3 + SiH3OCH3", "ωB97M-V": 34.1, "PW6B95-D3(BJ)": 27.6, "PBE0-D3(BJ)": 31.0, "r²SCAN-D4": 35.2}], "agreement": {"margin": 4.0, "all methods": {"on_each_member's_sign": {"agree": 2, "disagree": 0}, "on_each_pair's_order": {"agree": 1, "disagree": 0}}, "PW6B95-D3(BJ) against ωB97M-V": {"on_each_member's_sign": {"agree": 2, "disagree": 0}, "on_each_pair's_order": {"agree": 1, "disagree": 0}, "mean_difference": -2.45, "mean_absolute_difference_as_percent_of_the_mean_size": 5.2, "mean_absolute_difference_in_changes_between_members_as_percent_of_their_mean_size": 9.4}, "PBE0-D3(BJ) against ωB97M-V": {"on_each_member's_sign": {"agree": 2, "disagree": 0}, "on_each_pair's_order": {"agree": 1, "disagree": 0}, "mean_difference": -6.05, "mean_absolute_difference_as_percent_of_the_mean_size": 7.8, "mean_absolute_difference_in_changes_between_members_as_percent_of_their_mean_size": 6.8}, "r²SCAN-D4 against ωB97M-V": {"on_each_member's_sign": {"agree": 2, "disagree": 0}, "on_each_pair's_order": {"agree": 1, "disagree": 0}, "mean_difference": -3.25, "mean_absolute_difference_as_percent_of_the_mean_size": 5.6, "mean_absolute_difference_in_changes_between_members_as_percent_of_their_mean_size": 10.0}}}]}